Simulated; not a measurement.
{"property": "binding of a point defect to a dislocation", "host": "Mo", "host_structure": "bcc", "dislocation": "1/2⟨111⟩ screw dislocation", "burgers_vector": "1/2⟨111⟩, 2.71 Å long", "line": "⟨111⟩", "defect": "Ir in place of Mo", "series": ["Substitutes for Mo, and its vacancy, at the 1/2⟨111⟩ screw dislocation in Mo, by defect", "Ir in place of Mo at the dislocations of Mo, by dislocation", "Substitutional Ir at the 1/2⟨111⟩ screw dislocation in bcc elements, by host"], "definition": "The defect's energy in the perfect crystal less that at its best place found at the core, each over the same cell without it, so that a positive value means attraction. The defect is defined by the atoms added and removed, and may take any shape.", "cell": "A periodic cell of 693 atoms, 8.1 Å long along the line, has two straight dislocations of opposite sign. Each lies 24 Å from the nearest other, and the cell was strained to cancel its mean normal stresses across the line, which leaves shear stresses of up to 0.2 GPa. One dislocation takes the defect.", "method": "Plane-wave PAW DFT in our DFT code, at 0 K, with no vibrations or spin–orbit coupling. Every run has a cutoff of 330 eV (the middle of its fade, and below the program's default for many elements) and Gaussian smearing of 0.25 eV. PBEsol relaxed the structures, at its own lattice. The values in r²SCAN and RPBE are single points on those, scaled to each one's own volume. Each supercell's energy follows our DFT code's search for lower electronic states, magnetic ones included. The reference is a perfect supercell of 216 atoms with the same length along the line. Forces are under 0.02 eV/Å, with the atoms over 11 Å across the line from the defect held, on a 1×1×2 k-mesh that is shifted by a quarter step. Half-shifted meshes of 2×2×6 and 3×3×8 in the two cells, run from the same moments with no new search, change PBEsol's binding by -0.08 eV, which is added to each method's value. They also decide between places within 0.08 eV.", "search": "At the core the learned potential PET-MAD made 23 relaxations, from unlike sites and from random leaps. DFT relaxed 5 structures: the lowest of those and some sites picked for their strain or bonding. The perfect crystal was searched likewise, with 1 in DFT.", "known_errors": "This kind of calculation narrowly missed its check against measurements. r²SCAN gave 9 of 13 bindings within a factor of 1.5 (median error 18%), while H in Al, N in Fe, O in Ta and Ag in Al were 36 to 70% too weak. Differences between like cases had 13 of 16 signs right, but a median error of 53%, where 50% was allowed. That covers only the hosts Al, Fe, Ni, Cu, Ag, Ta and W. In a test with embedded-atom potentials, this cell bound a vacancy 0% more strongly in W and 6% more strongly in Fe than a cell over twice as wide. In 5 DFT repeats, a line at least half as long again changed the binding by 0.015 eV (3%) on average. In 11 random cases, a search twice as wide and from another seed changed none by over 0.03 eV (3%). On nine bindings in Al, Cu, Mo and W, eight of them in smaller cells, r²SCAN in VASP differed by 0.012 eV (2%) on average, and by at most 0.035 eV (9%). On 27 in Al, Nb and Ta it differed by 0.029 eV (4%) on average, and most for Fe, whose moments differed too: by 0.12 eV (14%) in Ta, and by 0.23 eV in Nb, where our DFT code found no binding. In 58 tests of r²SCAN, PBEsol and RPBE on small cells, these settings gave forces within 0.5% of those at 600 eV with the default cores.", "binding_energy_eV": {"PBEsol": 0.83, "r²SCAN": 0.78, "RPBE": 0.78}, "agreement": "All find attraction. They span 0.05 eV, or 6% of their mean size.", "by_place": {"about": "PBEsol's binding at each unlike place that it relaxed, on the relaxations' mesh, plus the finer meshes' change of the best place's binding. So the other rows can be 0.1 eV off.", "columns": ["x from the core's middle (Å)", "y", "the clean site's volume (% over the crystal's)", "nearest atoms", "binding (eV)"], "rows": [[0.0, 1.6, 3.3, "12 Mo at 2.65–3.25 Å", 0.83], [0.0, -3.1, 1.6, "12 Mo at 2.62–3.14 Å", 0.61], [-1.3, 3.8, 0.8, "12 Mo at 2.65–3.20 Å", 0.59], [0.0, 10.4, -0.2, "14 Mo at 2.71–3.18 Å", 0.05], [-12.9, -11.8, 0.1, "14 Mo at 2.73–3.10 Å", -0.03, "between the dislocations"]]}, "structures_in_PBEsol": {"about": "Of the main states. Atoms are given in Å from the guest, with z along the line, and at the core y normal to {110}. The crystal's nearest neighbours are 2.71 Å apart. A Löwdin charge depends on its basis, and suits only a comparison of the two places.", "clean_core": {"atoms_unlike_the_crystal's_by_common_neighbour_analysis_in_2.71_ang_of_line": {"other": 3}}, "at_the_core": {"ang_from_the_core's_middle": 1.6, "clean_site's_Voronoi_volume_percent_over_the_crystal's": 3.3, "nearest_atoms": "12 Mo at 2.65–3.25 Å", "ang_off_its_site": 0.07, "host_atoms_that_moved_over_0.3_bonds": 0, "Lowdin_charge_e": 0.21, "moment_added_to_the_cell_muB": 0.0, "atoms": ["Ir 0.00 0.00 0.00", "Mo 2.63 -0.09 0.34", "Mo -2.63 -0.09 -0.37", "Mo -0.05 -0.08 2.72", "Mo 0.06 -0.08 -2.72", "Mo -1.32 2.13 1.11", "Mo 1.33 2.12 -1.13", "Mo 1.30 -2.26 0.89", "Mo -1.29 -2.26 -0.92", "Mo 1.27 2.11 1.60", "Mo -1.26 2.11 -1.62", "Mo -1.31 -2.33 1.81", "Mo 1.32 -2.33 -1.83", "Mo -2.65 -0.10 2.34", "Mo 2.66 -0.10 -2.37", "Mo 2.59 -0.09 3.08", "Mo -2.58 -0.09 -3.10"]}, "in_the_perfect_crystal": {"nearest_atoms": "14 Mo at 2.74–3.09 Å", "ang_off_its_site": 0.0, "host_atoms_that_moved_over_0.3_bonds": 0, "Lowdin_charge_e": 0.24, "moment_added_to_the_cell_muB": 0.0, "atoms": ["Ir 0.00 0.00 0.00", "Mo 0.00 0.00 2.74", "Mo 0.00 0.00 -2.74", "Mo -2.59 0.00 -0.91", "Mo 2.59 0.00 0.91", "Mo -1.30 -2.24 0.91", "Mo 1.30 2.24 -0.91", "Mo 1.30 -2.24 -0.92", "Mo -1.30 2.25 0.92", "Mo -1.26 -2.18 -1.78", "Mo 1.26 2.18 1.78", "Mo 1.26 -2.18 1.78", "Mo -1.26 2.18 -1.78", "Mo -2.52 0.00 1.78", "Mo 2.52 0.00 -1.78"]}}, "run_times": ["PBEsol relaxation of the host alone in the dipole's cell, with a search for lower electronic states, in our DFT code (693 atoms): 229 s on one H100.", "a search of a defect's sites and shapes, with the learned potential PET-MAD, 2 runs (216 to 693 atoms): 52 to 140 s each on 16 vCPUs (AMD EPYC, Intel Xeon).", "PBEsol relaxation of the defect in the dipole's cell, with a search for lower electronic states, in our DFT code, 3 runs (693 atoms): 215 to 218 s each on one H200.", "PBEsol relaxation of the defect in the dipole's cell, with a search for lower electronic states, in our DFT code, 2 runs (693 atoms): 252 to 259 s each on one H100.", "PBEsol single point of the host alone in the dipole's cell, on a finer mesh, in our DFT code (693 atoms): 78 s on one H200.", "PBEsol single point of the defect in the dipole's cell, on a finer mesh, in our DFT code (693 atoms): 101 s on one H100.", "r²SCAN single point of the defect in the dipole's cell, with a search for lower electronic states, in our DFT code (693 atoms): 341 s on one H200.", "r²SCAN single point of the host alone in the dipole's cell, with a search for lower electronic states, in our DFT code (693 atoms): 332 s on one H200.", "RPBE single point of the defect in the dipole's cell, with a search for lower electronic states, in our DFT code (693 atoms): 199 s on one H200.", "RPBE single point of the host alone in the dipole's cell, with a search for lower electronic states, in our DFT code (693 atoms): 180 s on one H200.", "PBEsol relaxation of the host alone in the perfect supercell, with a search for lower electronic states, in our DFT code (216 atoms): 694 s on 16 vCPUs (AMD EPYC).", "PBEsol relaxation of the defect in the perfect supercell, with a search for lower electronic states, in our DFT code (216 atoms): 1,573 s on 16 vCPUs (AMD EPYC).", "PBEsol single point of the host alone in the perfect supercell, on a finer mesh, in our DFT code (216 atoms): 24 s on one H100.", "PBEsol single point of the defect in the perfect supercell, on a finer mesh, in our DFT code (216 atoms): 30 s on one H200.", "r²SCAN single point of the defect in the perfect supercell, with a search for lower electronic states, in our DFT code (216 atoms): 2,230 s on 16 vCPUs (AMD EPYC).", "r²SCAN single point of the host alone in the perfect supercell, with a search for lower electronic states, in our DFT code (216 atoms): 1,395 s on 16 vCPUs (AMD EPYC).", "RPBE single point of the defect in the perfect supercell, with a search for lower electronic states, in our DFT code (216 atoms): 1,428 s on 16 vCPUs (AMD EPYC).", "RPBE single point of the host alone in the perfect supercell, with a search for lower electronic states, in our DFT code (216 atoms): 748 s on 16 vCPUs (AMD EPYC)."]}